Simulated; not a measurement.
{"material": "amorphous Si₇₃Ta₂₇ oxide", "family": "silicate, aluminate and oxynitride glasses", "design": {"Al": 0, "Mg": 0, "Sr": 0, "La": 0, "Y": 0, "Sc": 0, "Ta": 27, "Ti": 0, "nitrogen": 0}, "nominal_atomic_percent": {"Si": 23.29, "Ta": 8.61, "O": 68.1}, "method": "One small cell of this glass, which a learned potential quenched from the melt. r²SCAN in the DFT code relaxed the atoms without spin, in a cell whose volume the potential had set, and HSE06 was run on the result. A gap lies between a cell's highest filled and lowest empty levels at Γ, so tail and defect states count. The formation energy is from the elements' crystals and O₂ and N₂ molecules, with no correction. The quench is many orders of magnitude faster than any real melt's, and the glass has no hydrogen or pores, so a deposited film may be denser or lighter. This composition may crystallise or unmix when it is really melted.", "check_against_measurements": "None of these values has been checked against measurements.", "atoms_in_the_cell": {"O": 53, "Si": 19, "Ta": 6}, "shows_crystalline_order": false, "formation_energy_ev_per_atom": -2.904, "r2scan_gap_ev": 4.193, "hse06_gap_ev": 5.36, "relaxation": {"converged": true, "steps": 7, "energy_change_ev": -0.185, "largest_force_left_ev_per_angstrom": 0.041}, "structure_from_the_learned_potential": {"cubic_cell_side_angstrom": 10.688, "positions_angstrom": {"O": [[5.871, 4.018, 5.922], [2.368, 0.808, 3.565], [1.761, 10.071, 1.454], [9.842, 1.532, 8.314], [5.484, 3.337, 1.237], [2.155, 9.289, 8.191], [7.253, 7.373, 9.963], [4.531, 10.019, 3.546], [7.668, 2.973, 7.538], [10.246, 6.308, 3.607], [3.5, 3.304, 10.131], [4.094, 1.96, 7.792], [9.215, 5.246, 7.553], [1.028, 7.486, 1.802], [3.085, 3.79, 2.067], [0.728, 6.373, 8.337], [7.961, 6.224, 5.304], [5.262, 6.425, 0.893], [10.059, 4.135, 9.746], [2.197, 5.844, 3.458], [9.431, 1.021, 4.562], [8.01, 2.441, 10.01], [7.52, 5.347, 2.903], [0.69, 8.704, 10.21], [8.511, 7.31, 1.612], [3.174, 3.797, 4.785], [1.01, 1.982, 1.592], [4.919, 7.585, 9.242], [1.171, 0.613, 6.77], [1.539, 2.559, 8.498], [9.344, 3.101, 1.402], [7.831, 4.997, 0.301], [0.686, 8.69, 6.405], [10.672, 3.145, 3.683], [4.433, 1.45, 5.139], [4.8, 5.23, 3.325], [6.556, 7.882, 3.444], [3.551, 1.361, 1.26], [7.372, 10.612, 3.35], [3.024, 9.911, 5.617], [3.137, 8.04, 0.419], [0.578, 4.78, 1.717], [6.575, 5.902, 7.763], [0.042, 2.792, 6.216], [8.511, 3.573, 5.144], [3.361, 4.229, 7.525], [7.991, 10.103, 5.998], [5.511, 9.028, 0.898], [9.108, 8.86, 4.027], [9.631, 6.599, 9.944], [6.823, 8.57, 7.694], [9.387, 9.022, 8.141], [7.593, 0.344, 8.388]], "Si": [[3.911, 2.92, 0.962], [0.83, 6.118, 2.63], [8.558, 10.327, 4.499], [7.988, 9.676, 7.563], [6.392, 7.281, 8.572], [3.274, 4.663, 3.439], [1.829, 9.83, 6.677], [2.136, 0.869, 1.953], [1.661, 8.585, 0.811], [10.125, 5.49, 8.838], [8.809, 3.648, 0.002], [8.24, 1.835, 8.503], [9.774, 2.606, 4.905], [0.114, 3.254, 2.096], [8.328, 6.634, 0.187], [3.107, 3.009, 8.586], [0.479, 1.884, 7.469], [4.69, 7.787, 0.141], [3.568, 0.259, 4.503]], "Ta": [[0.472, 8.277, 8.36], [6.047, 9.431, 2.686], [6.03, 5.049, 1.915], [4.307, 3.117, 6.173], [7.668, 4.708, 6.516], [8.486, 7.016, 3.655]]}}, "structure_relaxed_by_dft": {"cubic_cell_side_angstrom": 10.688, "positions_angstrom": {"O": [[5.864, 3.981, 5.941], [2.376, 0.794, 3.569], [1.777, 10.087, 1.44], [9.831, 1.513, 8.312], [5.468, 3.386, 1.241], [2.116, 9.203, 8.204], [7.264, 7.379, 9.933], [4.505, 9.98, 3.575], [7.686, 2.998, 7.57], [10.25, 6.325, 3.566], [3.484, 3.303, 10.13], [4.022, 1.94, 7.784], [9.2, 5.232, 7.528], [1.078, 7.491, 1.79], [3.079, 3.798, 2.078], [0.732, 6.335, 8.273], [7.993, 6.224, 5.268], [5.252, 6.462, 0.89], [10.062, 4.133, 9.717], [2.198, 5.851, 3.479], [9.453, 1.013, 4.524], [8.015, 2.434, 10.03], [7.501, 5.333, 2.906], [0.72, 8.656, 10.204], [8.524, 7.285, 1.589], [3.148, 3.771, 4.788], [1.037, 1.994, 1.588], [4.931, 7.613, 9.223], [1.203, 0.585, 6.858], [1.511, 2.618, 8.497], [9.371, 3.106, 1.396], [7.859, 5.004, 0.272], [0.598, 8.704, 6.447], [0.008, 3.161, 3.68], [4.39, 1.41, 5.191], [4.788, 5.222, 3.343], [6.54, 7.881, 3.421], [3.567, 1.38, 1.269], [7.357, 10.602, 3.378], [2.962, 9.849, 5.615], [3.192, 8.094, 0.429], [0.604, 4.785, 1.709], [6.605, 5.935, 7.725], [0.061, 2.744, 6.205], [8.534, 3.563, 5.148], [3.381, 4.23, 7.518], [8.052, 10.159, 6.033], [5.577, 9.051, 0.9], [9.065, 8.847, 4.044], [9.646, 6.621, 9.878], [6.807, 8.601, 7.668], [9.346, 9.044, 8.196], [7.553, 0.37, 8.408]], "Si": [[3.901, 2.942, 0.96], [0.856, 6.128, 2.613], [8.562, 10.333, 4.517], [7.975, 9.71, 7.589], [6.4, 7.305, 8.544], [3.261, 4.65, 3.454], [1.791, 9.782, 6.714], [2.157, 0.874, 1.96], [1.697, 8.602, 0.788], [10.131, 5.48, 8.8], [8.825, 3.655, 10.682], [8.245, 1.835, 8.525], [9.797, 2.595, 4.898], [0.135, 3.258, 2.091], [8.344, 6.634, 0.15], [3.085, 3.019, 8.578], [0.481, 1.871, 7.491], [4.744, 7.841, 0.125], [3.54, 0.214, 4.541]], "Ta": [[0.402, 8.238, 8.365], [6.038, 9.439, 2.71], [5.998, 5.097, 1.93], [4.279, 3.104, 6.179], [7.653, 4.675, 6.515], [8.494, 7.006, 3.645]]}}, "run_times": ["a learned potential's quench at 7 K/ps in LAMMPS, 4 melts to a run, 4 runs (398 atoms): 2,898 to 3,028 s each on 4 vCPUs (Intel Xeon).", "a learned potential's quench of 6 small cells in LAMMPS (78 atoms): 227 s on 4 vCPUs (AMD EPYC).", "r²SCAN relaxation, 6 runs (78 to 82 atoms): 28 to 117 s each on 16 vCPUs (AMD EPYC, Intel Xeon).", "r²SCAN single point, 6 runs (78 to 82 atoms): 6 to 15 s each on 16 vCPUs (AMD EPYC, Intel Xeon).", "HSE06 single point, 6 runs (78 to 82 atoms): 13 to 42 s each on 16 vCPUs (AMD EPYC, Intel Xeon)."]}